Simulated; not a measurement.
{"film": "amorphous InGaZnO₄ (cooled at 270 K/ps)", "defect": "one added O", "series": "Added O atoms in amorphous InGaZnO₄ (cooled at 270 K/ps), from site to site", "method": "Plane-wave PAW DFT in our DFT code, at the one k-point (¼, ¼, ¼) and at the film's own fixed lattice. r²SCAN found the structures, with the middle of a smooth cutoff at 330 eV in the searches and then at 540 eV. HSE06, DD-PBE0 and HISS are single points at those structures, at 510 eV. DD-PBE0 has 1/ε∞ = 0.279 of exact exchange, by the film's calculated ε∞, and HISS is a double range-separated hybrid. An even number of electrons was relaxed without spin, and then tested for a lower magnetic state in r²SCAN, but in the hybrids only at a peroxide's saddles with a narrow gap. \"HSE06, relaxed\" is no single point, but has each structure converged again in HSE06. At each charge DFT relaxed starting structures about the site. Where a first round of those gave a form of the wanted sort, with an even number of electrons, a learned potential proposed more. The lowest form of that sort was taken, which needn't be the lowest in the cell. Where hops were searched, it then settled, step by step, into any lower minimum that it reaches with its charge kept, either over less than 0.2 eV or, if that minimum is no hop away, by a way no higher than its lowest hop. The film wasn't annealed about it. At −2 the added O is an oxide ion like the rest, and is taken to be the one that is left over when all O are matched to the perfect film's sites by the least movement. At 0 two O are bonded, as a peroxide. The first starts lay within about 3.5 Å of the chosen O, and were followed wherever they relaxed to. The charge −1, which has one hole within 4.2 Å of the added O, was searched from their forms. A single hole counts as trapped if two atoms have at least 0.45 of its spin in r²SCAN, by Hirshfeld's moments. r²SCAN tends to spread a hole, and to distort the film too little about it. It may find none where a hybrid would, and the hybrids' single points may bind one too weakly. That, or a missed form, would make the correlation energy U too low. So a hole was also relaxed in HSE06 directly, with the metals pushed back from one O near the defect, and the spin set there. It began from r²SCAN's lowest minimum, or from the form with no hole, and r²SCAN's starts may include its result. In \"HSE06, relaxed\", levels and comparisons between sites take the lower of the two forms, unless that hole went over 4.2 Å away. Where it's over 0.1 eV the lower, those comparisons leave out the other methods' values that involve this charge, as a film's means always do. They leave out those values in every method where HSE06's hole didn't stay at the defect, and r²SCAN's lies over 0.2 eV above one that spread or went elsewhere. A hop moves the defect by over 1.5 Å, or changes which anions are bonded to each other. It keeps its charge all the way, and in r²SCAN has a barrier back of at least 0.15 eV. Ways on which the charge leaves for a band weren't aimed at, and don't count. An oxide ion often moves by pushing on the next, so any O within 3 Å of it may make that move. But where the spare's own place moves no more than 1.5 Å, it's called a rearrangement, and isn't ranked among the ion's hops. A peroxide's paths were searched without spin, so a lower one on which its two holes part would be missed. A hop's barrier is r²SCAN's highest saddle over the start, with no zero-point energy or correction for images. Where it has several, those within 0.1 eV of that one were tested too, and some lower ones, as where its prefactor is large. So was every saddle at which a peroxide's bond is over 1.6 Å long, or shared with a third O, as the hybrids raise those. Its rate adds the waiting time over any of them that lengthens the wait by a quarter or more in some method. An untested one may still be the slowest. A rate is along that one way, and counts no time in any minimum but the start. A hop's end may fall further. A single hop may be undone, so these aren't the activation energies of diffusion. Climbing-image nudged elastic bands (NEBs) ran towards the likeliest neighbouring minima. A saddle was sought at each hump, and any that converged was relaxed down both sides, until saddles, or NEBs with no hump, joined the two ends, or a few rounds had run. The lowest hops found are given, with each sort of end in turn. Rates are from harmonic transition-state theory with quantum modes and no thermal expansion, times Skodje and Truhlar's tunnelling factor for a parabolic barrier. A prefactor is one saddle's rate divided by exp(−barrier/kT), so it includes the zero-point energy, which the barrier leaves out. Every method's rate has r²SCAN's prefactor, in which any other mode within 15 cm⁻¹ of zero counts as 15. The modes are the whole cell's, at the lower cutoff. Structures and charges are r²SCAN's. A way that was still unjoined after a few rounds of NEBs was dropped, unless those put it under every joined hop, in which case more were run. In, Ga and Zn count as bonded to O, F or N within 2.65, 2.35 and 2.5 Å, and to Cl within 0.35 more. Two anions are bonded within 2.1 Å, or 2.3 with Cl. A metal's count of O leaves out an added O₂. Its bond to O is broken or made if it passes that length by 0.15 Å on both sides.", "film's_making": "The film is modelled by 8 cubic, periodic and stoichiometric cells of 168 atoms, with no surface and no hydrogen of their own. A learned potential cooled each from a melt, at 270 K/ps from 1,900 to 700 K, at no pressure. r²SCAN relaxed the cells to zero pressure, though a cube keeps a shear stress of about 1 GPa, and aged them: it put a vacancy (neutral, and +2) or a proton at each O, or a hydride beside each metal atom, relaxed, undid that and relaxed again, and kept any form that was over 0.04 eV lower with no O–O or metal–metal bond. A wider search can still find lower ones. A sputtered or ALD film isn't made so, and its structure may differ.", "known_errors": "At 14 sites of seven such defects in two compositions, r²SCAN's search was repeated with about twice the starts and paths. Two, of F and Cl in an O's place, found lower starts and hadn't ended. Of the others' 14 lowest barriers, eight stayed within 0.05 eV, and six fell, by 3 to 23%, so a lower hop is often missed. Converged again in cells four times as large, in r²SCAN at the lower cutoff, 13 barriers moved by 0.06 eV (root mean square; 4% of their mean), and one of them by about 20%. Another, which moves 26 atoms, didn't converge there. At the same structures, 94 r²SCAN barriers, none of them O₂'s, differed in VASP by 0.05 eV (root mean square; 4% of their mean), and the oxide ion's by 9%. Against the RPA at the same structures, 131 barriers of F, Cl, N₂ and the oxide ion differed by 8% in r²SCAN, 4% in HSE06, 5% in DD-PBE0 and 14% in HISS (root mean squares, over their mean of 1.3 eV). But 31 of a peroxide were on average 5% under the RPA's in r²SCAN, and 28% over it in HSE06, 33% in DD-PBE0 and 55% in HISS. These defects' prefactors weren't tested, and nor was the harmonic approximation.", "lab_check": "We know of no measured barrier or rate that is surely this defect's, so these values are unchecked.", "cell": {"atoms": "In24 Ga24 Zn24 O96", "side_Å": 12.91, "film's_density_g/cm³": 5.75}, "site": "cell 5, site 145, an O that was chosen at random, apart from its cell's others, though its defect then led to a lower form of the cell", "charges": [{"charge": "−2", "start": {"it_is": "an oxide ion", "its_anions": [{"atom": "O", "its_metals_(and_how_many_O_each_has)": "Ga at 1.82 Å (4 O), Zn at 1.85 Å (4 O), Zn at 1.96 Å (4 O)", "Bader_charge_e": -1.3}]}, "other_charges'_lowest_forms,_with_electrons_at_the_conduction_edge": {"0": {"away_Å": 5.3, "over_this_start,_with_that_move_but_no_barrier_eV": {"r²SCAN": 1.93, "HSE06": 2.28, "DD-PBE0": 3.12, "HISS": 3.15, "HSE06, relaxed": 2.31}}, "−1": {"away_Å": 0.2, "over_this_start,_with_that_move_but_no_barrier_eV": {"HSE06, relaxed": 1.43}}}, "search": "22 relaxations at neighbouring places, 23 NEBs and 21 saddles, some of which may be the same", "hops": [{"hop": "the spare oxide ion moves on", "the_spare's_place_moves,_whichever_O_takes_it,_by_Å": 1.65, "saddles_on_the_way": 1, "film's_change": {"furthest_move": "O by 1.65 Å", "move_over_0.5_Å": "3 O, 2 Zn, 1 Ga and 1 In", "bonds_broken": "2 In–O, 2 Ga–O and 2 Zn–O", "bonds_made": "2 In–O, 1 Ga–O and 3 Zn–O"}, "saddle": {"its_unstable_mode_moves_most": "Ga", "moving_O's_metals": "Zn at 1.89 Å (5 O), Zn at 2.01 Å (4 O), Zn at 2.02 Å (4 O)", "atoms_within_3.5_Å_of_the_moving_O_xyz": "O 0.00 0.00 0.00; Zn 0.44 0.25 -1.82; Zn -1.41 1.00 1.01; Zn 1.22 0.84 1.37; Ga -1.04 -2.18 -0.54; O -0.97 -1.36 -2.20; O -0.10 2.23 1.73; O 0.31 -2.78 0.52; O 1.84 -1.23 -1.87; O 0.99 -0.44 2.80; O -2.90 1.08 -0.15; Zn 1.88 -2.43 -0.45; O -2.02 -0.22 2.48; O 2.38 1.61 -1.78; O -2.82 -2.06 0.01", "imaginary_wavenumber_cm⁻¹": 91}, "end": {"it_is": "an oxide ion", "its_anions": [{"atom": "O", "its_metals_(and_how_many_O_each_has)": "Zn at 1.90 Å (5 O), Zn at 2.00 Å (4 O), Zn at 2.08 Å (4 O), In at 2.48 Å (6 O)", "Bader_charge_e": -1.29}]}, "end_over_the_start_eV": {"r²SCAN": 0.37, "HSE06": 0.41, "DD-PBE0": 0.42, "HISS": 0.48, "HSE06, relaxed": 0.39}, "barrier_eV": {"r²SCAN": 0.67, "HSE06": 0.69, "DD-PBE0": 0.7, "HISS": 0.74, "HSE06, relaxed": 0.71}, "barrier's_range_across_methods": {"eV": 0.07, "percent_of_their_mean": 10}, "zero-point_change_eV": -0.01, "rates": {"100 °C": {"prefactor_THz": 6.1, "log10_of_the_rate_per_second": {"r²SCAN": 3.8, "HSE06": 3.5, "DD-PBE0": 3.3, "HISS": 2.8, "HSE06, relaxed": 3.2}, "range_in_decades": 1.0}, "250 °C": {"prefactor_THz": 5.9, "log10_of_the_rate_per_second": {"r²SCAN": 6.4, "HSE06": 6.1, "DD-PBE0": 6.0, "HISS": 5.6, "HSE06, relaxed": 6.0}, "range_in_decades": 0.7}, "400 °C": {"prefactor_THz": 5.9, "log10_of_the_rate_per_second": {"r²SCAN": 7.8, "HSE06": 7.6, "DD-PBE0": 7.5, "HISS": 7.2, "HSE06, relaxed": 7.5}, "range_in_decades": 0.6}}}, {"hop": "the spare oxide ion moves on", "the_spare's_place_moves,_whichever_O_takes_it,_by_Å": 3.92, "saddles_on_the_way": 1, "film's_change": {"furthest_move": "O by 1.90 Å", "move_over_0.5_Å": "9 O, 2 Ga, 1 In and 1 Zn", "bonds_broken": "1 In–O, 1 Ga–O and 2 Zn–O", "bonds_made": "3 In–O, 3 Ga–O and 2 Zn–O"}, "saddle": {"its_unstable_mode_moves_most": "O", "moving_O's_metals": "Ga at 1.89 Å (5 O), Zn at 2.01 Å (4 O), Zn at 2.08 Å (4 O)", "atoms_within_3.5_Å_of_the_moving_O_xyz": "O 0.00 0.00 0.00; Ga -1.03 -1.24 -0.98; Zn -1.06 1.64 0.50; Zn 1.69 -1.04 -0.61; O 0.34 -2.46 -0.16; Zn 0.46 1.29 -2.28; O -1.06 -0.04 -2.49; In 0.26 -1.96 2.03; O 1.81 -0.10 -2.26; O 0.98 0.97 2.56; O -1.99 0.87 2.07; O -2.83 -1.00 -0.46; O 0.29 3.01 0.38; O -2.63 2.12 -0.56; Zn 1.42 2.62 1.84", "imaginary_wavenumber_cm⁻¹": 100}, "end": {"it_is": "an oxide ion", "its_anions": [{"atom": "O", "its_metals_(and_how_many_O_each_has)": "Zn at 1.90 Å (3 O), Ga at 1.92 Å (5 O), Ga at 2.01 Å (5 O), In at 2.50 Å (6 O)", "Bader_charge_e": -1.3}]}, "end_over_the_start_eV": {"r²SCAN": 0.54, "HSE06": 0.6, "DD-PBE0": 0.64, "HISS": 0.86, "HSE06, relaxed": 0.62}, "barrier_eV": {"r²SCAN": 0.71, "HSE06": 0.75, "DD-PBE0": 0.78, "HISS": 0.93, "HSE06, relaxed": 0.76}, "barrier's_range_across_methods": {"eV": 0.22, "percent_of_their_mean": 28}, "zero-point_change_eV": -0.04, "rates": {"100 °C": {"prefactor_THz": 15.0, "log10_of_the_rate_per_second": {"r²SCAN": 3.6, "HSE06": 3.1, "DD-PBE0": 2.7, "HISS": 0.7, "HSE06, relaxed": 3.0}, "range_in_decades": 3.0}, "250 °C": {"prefactor_THz": 13.0, "log10_of_the_rate_per_second": {"r²SCAN": 6.3, "HSE06": 5.9, "DD-PBE0": 5.6, "HISS": 4.2, "HSE06, relaxed": 5.8}, "range_in_decades": 2.1}, "400 °C": {"prefactor_THz": 12.0, "log10_of_the_rate_per_second": {"r²SCAN": 7.8, "HSE06": 7.5, "DD-PBE0": 7.3, "HISS": 6.1, "HSE06, relaxed": 7.4}, "range_in_decades": 1.6}}, "notes": ["Much of the cell rearranges on the way, so its barrier and prefactor may depend strongly on the cell's size."]}]}, {"charge": "0", "start": {"it_is": "a peroxide ion", "bonds": ["O–O at 1.447 Å"], "its_anions": [{"atom": "O", "its_metals_(and_how_many_O_each_has)": "Ga at 1.90 Å (5 O), In at 2.38 Å (6 O), In at 2.48 Å (6 O)", "Bader_charge_e": -0.73}, {"atom": "O", "its_metals_(and_how_many_O_each_has)": "In at 2.11 Å (6 O), In at 2.19 Å (6 O)", "Bader_charge_e": -0.7}]}, "other_charges'_lowest_forms,_with_electrons_at_the_conduction_edge": {"−1": {"away_Å": 5.3, "over_this_start,_with_that_move_but_no_barrier_eV": {"HSE06, relaxed": -0.88}}, "−2": {"away_Å": 5.3, "over_this_start,_with_that_move_but_no_barrier_eV": {"r²SCAN": -1.93, "HSE06": -2.28, "DD-PBE0": -3.12, "HISS": -3.15, "HSE06, relaxed": -2.31}}}, "search": "36 relaxations at neighbouring places, 16 NEBs and 18 saddles, some of which may be the same", "hops": [{"hop": "the O–O bond passes to another pair of O", "saddles_on_the_way": 1, "film's_change": {"furthest_move": "O by 2.63 Å", "move_over_0.5_Å": "5 O", "bonds_broken": "3 In–O", "bonds_made": "1 In–O, 1 Ga–O and 1 Zn–O"}, "saddle": {"its_unstable_mode_moves_most": "O", "bonds": ["O–O at 1.945 Å", "O–O at 1.967 Å"], "its_anions": [{"atom": "O", "its_metals_(and_how_many_O_each_has)": "In at 2.10 Å (5 O), In at 2.27 Å (6 O), Zn at 2.28 Å (5 O)", "Bader_charge_e": -1.0}, {"atom": "O", "its_metals_(and_how_many_O_each_has)": "Ga at 1.92 Å (6 O), In at 2.23 Å (6 O), In at 2.26 Å (7 O), In at 2.62 Å (6 O)", "Bader_charge_e": -1.06}, {"atom": "O", "its_metals_(and_how_many_O_each_has)": "Zn at 2.05 Å (5 O), In at 2.16 Å (6 O), In at 2.19 Å (7 O)", "Bader_charge_e": -0.72}], "moving_O's_metals": "Zn at 2.05 Å (5 O), In at 2.16 Å (6 O), In at 2.19 Å (7 O)", "atoms_within_3.5_Å_of_the_moving_O_xyz": "O 0.00 0.00 0.00; O -1.44 -1.24 -0.40; O 1.37 1.30 0.54; Zn 0.18 -1.69 1.14; In -1.79 0.98 -0.70; In 1.94 -0.28 -0.97; O 2.12 -1.20 1.08; O -1.37 1.96 1.19; O 0.91 -1.52 -2.33; O 0.14 -0.60 2.91; O -1.05 1.01 -2.64; Zn -1.13 0.83 2.70; Ga 0.47 2.92 1.03; In 1.92 0.44 2.53; In -0.94 -2.46 -2.04; O 1.66 1.15 -2.76", "imaginary_wavenumber_cm⁻¹": 280}, "end": {"it_is": "a peroxide ion", "bonds": ["O–O at 1.482 Å"], "its_anions": [{"atom": "O", "its_metals_(and_how_many_O_each_has)": "Ga at 2.09 Å (5 O), In at 2.11 Å (5 O)", "Bader_charge_e": -0.71}, {"atom": "O", "its_metals_(and_how_many_O_each_has)": "Zn at 1.99 Å (5 O), In at 2.22 Å (5 O)", "Bader_charge_e": -0.71}]}, "end_over_the_start_eV": {"r²SCAN": -0.08, "HSE06": -0.16, "DD-PBE0": -0.17, "HISS": -0.18}, "barrier_eV": {"r²SCAN": 0.9, "HSE06": 1.29, "DD-PBE0": 1.35, "HISS": 1.58, "HSE06, relaxed": 1.31}, "barrier's_range_across_methods": {"eV": 0.68, "percent_of_their_mean": 53}, "zero-point_change_eV": -0.01, "rates": {"100 °C": {"prefactor_THz": 3.2, "log10_of_the_rate_per_second": {"r²SCAN": 0.4, "HSE06": -4.9, "DD-PBE0": -5.8, "HISS": -8.8, "HSE06, relaxed": -5.2}, "range_in_decades": 9.1}, "250 °C": {"prefactor_THz": 3.1, "log10_of_the_rate_per_second": {"r²SCAN": 3.8, "HSE06": 0.1, "DD-PBE0": -0.6, "HISS": -2.7, "HSE06, relaxed": -0.1}, "range_in_decades": 6.5}, "400 °C": {"prefactor_THz": 3.0, "log10_of_the_rate_per_second": {"r²SCAN": 5.7, "HSE06": 2.8, "DD-PBE0": 2.3, "HISS": 0.7, "HSE06, relaxed": 2.7}, "range_in_decades": 5.1}}, "notes": ["At the end, relaxing in HSE06 led to another structure, with a move of 0.5 Å, so that has no value."]}], "barriers_of_the_other_hops_that_were_found,_in_r²SCAN_at_the_lower_cutoff_eV": [1.18, 1.21, 1.42, 1.5, 1.65, 2.17], "notes": ["In r²SCAN, HSE06, DD-PBE0, HISS and relaxed HSE06, another charge's lowest form lies under the top of every hop that was found, so it may sooner change its charge in a film that has free electrons. Doing so in place may take more."]}], "note_on_the_runs": "A run of rough relaxations has up to four, with the time of all and the steps of the longest.", "run_times": ["rough r²SCAN relaxations of a search, in our DFT code, 15 runs (169 atoms): 446 to 3,626 s each on 4 vCPUs (AMD EPYC, Intel Xeon).", "rough r²SCAN bands, with their saddles and descents, in our DFT code, 39 runs (169 atoms): 213 to 5,867 s each on 4 vCPUs (AMD EPYC, Intel Xeon).", "r²SCAN saddle search and single point, in our DFT code, 3 runs (169 atoms): 303 to 450 s each on 8 vCPUs (AMD EPYC, Intel Xeon).", "single points in HSE06, DD-PBE0, HISS, with the search for lower states, in our DFT code, 6 runs (169 atoms): 41 to 65 s each on one H100.", "HSE06 saddle search and single point, in our DFT code, 3 runs (169 atoms): 33 to 37 s each on one H100.", "r²SCAN relaxation and single point, in our DFT code, 3 runs (169 atoms): 160 to 210 s each on 8 vCPUs (AMD EPYC).", "HSE06 relaxation and single point, in our DFT code, 3 runs (169 atoms): 24 to 30 s each on one H100.", "the whole cell's rough r²SCAN force constants, by finite differences, in our DFT code, 5 runs (169 atoms): 198 to 238 s each on one H100."]}